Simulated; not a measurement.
{"formula": "FrNbS3", "space_group": "Pnma", "property": "Bader charges", "method": {"name": "r²SCAN+rVV10, with Bader's analysis of the density", "program": "our DFT code", "known_error": "In our tests on over 100 crystals, our DFT code's and VASP's mean charges of an element differed by 0.01 e in the median, and by about 0.3 e at most, in perchlorates, where our DFT code's match a calculation with all the electrons."}, "notes": ["Sites are numbered by element in the order of the structure's list, and are given only where an element's atoms differ by 0.05 e or more.", "A Bader charge is not an oxidation state: in a salt it's usually smaller, and in an alloy it also counts how the atoms share the space.", "Our own script averages the atoms' charges, and gives any maximum of the density on a bond between two like atoms of a non-metal or metalloid to those atoms.", "The values leave out spin–orbit coupling.", "The remaining notes are on the crystal's structure and ground state.", "Nearly all the compounds of Fr from which the hull is built are copies of like elements' compounds, so a missing competing phase is likelier than usual.", "The gap in r²SCAN+rVV10 is typically 20 to 30% too narrow, by our tests."], "values": {"mean_charges_e": {"Fr": 0.85, "Nb": 1.97, "S": -0.94}, "charges_of_unlike_sites_e": {"S1": -0.87, "S2": -0.98}, "mean_basin_volumes_Å3": {"Fr": 40.7, "Nb": 12.8, "S": 32.0}}, "structure": {"cell": {"a": 6.207, "b": 7.328, "c": 13.148}, "sites": [["Fr", "4c", 0.1964, 0.25, 0.0759], ["Nb", "4c", 0.0416, 0.25, 0.711], ["S", "4c", 0.1957, 0.25, 0.5598], ["S", "8d", 0.2428, 0.0255, 0.8019]], "relaxed_in": "r²SCAN+rVV10", "starting_structure": "a guess, made by putting other elements into another crystal's structure, with its cell estimated from like compounds, by learned potentials and a fit to DFT's volumes"}, "ground_state": {"method": "r²SCAN+rVV10", "program": "our DFT code", "energy_above_hull_meV_per_atom": 0, "magnetic_order": "none"}, "notes_on_the_results": {"notes": ["The remaining notes are on the crystal's structure and ground state.", "The crystal's relaxation began in space group P2_1/c with 20 atoms in the primitive cell, and ended within 0.03 Å of the higher symmetry of space group Pnma."]}, "run_times": {"this_property": ["Our DFT code, r²SCAN+rVV10 single point with Bader charges (20 atoms, 64 k-points): 38 s on 16 vCPUs (Intel Xeon)."]}}